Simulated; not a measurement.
{"formula": "La6MnGe2S14", "space_group": "P3", "property": "orbital make-up of the electronic states", "method": {"name": "r²SCAN, with Löwdin's projections of the states", "program": "our DFT code", "known_error": "In our tests on 61 crystals, our DFT code and VASP agreed within 0.05 eV on a centre and 1 point on a share nine times in ten, but another choice of orbitals often changes a share by 10 to 60% of itself, and typically moves a centre by 0.1 eV, or by 0.3 for an early metal's d and 0.7 for a metal's p."}, "notes": ["Our DFT code projects the states on free atoms' orbitals, made orthogonal by Löwdin's method, and our own script averages over energy, so counts and shares are approximate.", "A shell's centre is the mean energy of the middle 80% of its filled states, over all its element's atoms, and its marks are the means around their 10% and 90% points. Its count includes its share of the bonds, so a formally empty shell has one too.", "Energies are from the valence-band top, and states are counted down to −12 eV, or −17 for La 5d, Ge 4s, Ge 4p and S 3p. A shell may have gaps between its marks, so its centre is a mean and needn't be a level. Weight in a distant band can pull a mark far out, and the centre too.", "The shares of the highest filled and the lowest empty state are means over any states that are degenerate with them. Those within 0.3 eV can differ, since a flatter band nearby can outweigh that state.", "The rest of the states lies in shells that aren't named, such as most elements' outer s, or in no orbital, as between the atoms. Most metals' empty p shells aren't projected on, so their neighbours' counts and shares take in part of that weight.", "The d shell of La is wide enough to take in part of the neighbours' states, so its weight in the filled states can be too high.", "The f shell of La is empty in the free atom, so its count is mixed in from other states, and its weight in the filled states depends much on the projection.", "r²SCAN puts the empty f levels of La too low, so their share of the lowest empty states can be too high.", "The remaining notes are on the crystal's structure and ground state.", "r²SCAN can choose the wrong magnetic order, or give one to a crystal that really has none."], "caution": "The crystal's structure or ground state is in some doubt; see the notes after the results.", "values": {"filled_shells": {"La 5d": {"electrons_per_atom": 1.7, "centre_eV": null, "lower_mark_eV": null, "upper_mark_eV": -1.5}, "La 4f": {"electrons_per_atom": 0.2, "centre_eV": -1.9, "lower_mark_eV": -4.3, "upper_mark_eV": -0.8}, "Mn 3d": {"electrons_per_atom": 5.3, "centre_eV": -2.59, "lower_mark_eV": -3.7, "upper_mark_eV": -0.6}, "Ge 4s": {"electrons_per_atom": 1.2, "centre_eV": -10.49, "lower_mark_eV": -14.3, "upper_mark_eV": -7.1}, "Ge 4p": {"electrons_per_atom": 2.2, "centre_eV": null, "lower_mark_eV": null, "upper_mark_eV": -3.3}, "S 3p": {"electrons_per_atom": 4.7, "centre_eV": -2.54, "lower_mark_eV": -4.8, "upper_mark_eV": -1.2}}, "shares_within_0.3_eV_of_the_valence_band_top_percent": {"S 3p": 61, "Mn 3d": 28, "La 5d": 5, "La 4f": 3, "the rest": 3}, "shares_within_0.3_eV_of_the_conduction_band_bottom_percent": {"La 5d": 43, "La 4f": 15, "S 3p": 14, "Ge 4s": 9, "Mn 3d": 9, "Ge 4p": 1, "the rest": 8}, "shares_of_the_highest_filled_state_percent": {"S 3p": 63, "Mn 3d": 27, "La 5d": 4, "La 4f": 3, "the rest": 3}, "shares_of_the_lowest_empty_state_percent": {"La 5d": 73, "La 4f": 11, "S 3p": 3, "Ge 4p": 3, "the rest": 10}}, "structure": {"cell": {"a": 10.392, "c": 5.843}, "sites": [["La", "3d", 0.1245, 0.3567, 0], ["La", "3d", 0.3563, 0.2307, 0.5061], ["Mn", "1a", 0, 0, 0.2395], ["Ge", "1b", "1/3", "2/3", 0.5827], ["Ge", "1c", "2/3", "1/3", 0.0909], ["S", "1b", "1/3", "2/3", 0.2103], ["S", "1c", "2/3", "1/3", 0.7178], ["S", "3d", 0.0864, 0.2436, 0.4753], ["S", "3d", 0.1089, 0.5883, 0.732], ["S", "3d", 0.2435, 0.1595, 0], ["S", "3d", 0.5216, 0.1084, 0.2381]], "relaxed_in": "r²SCAN", "starting_structure": "a guess, made by putting other elements into another crystal's structure, and relaxing or resizing it with learned potentials"}, "ground_state": {"method": "r²SCAN", "program": "our DFT code", "energy_above_hull_meV_per_atom": 0, "magnetic_order": "antiferromagnetic"}, "notes_on_the_results": {"notes": ["Part of La 5d lies far down, among the s bands, which pull its lower mark down to −12.2 eV, and can pull its centre too, which comes out at −3.87 eV, so neither is given as a value.", "Part of Ge 4p lies far down, among the s bands, which pull its lower mark down to −12.8 eV, and can pull its centre too, which comes out at −6.93 eV, so neither is given as a value.", "The remaining notes are on the crystal's structure and ground state.", "Without a U, the gap in r²SCAN of a compound with moments on an open d shell can be several times too narrow."]}, "run_times": {"this_property": ["Our DFT code, r²SCAN single point with density of states (46 atoms, 3×3×3 k-mesh, 294-point k-mesh for the density of states, spin-polarised): 36 min on 16 vCPUs (AMD EPYC)."]}}